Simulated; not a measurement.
{"film": "amorphous In–Ga–Zn oxide (In:Ga:Zn = 3:2:1)", "defect": "one Cl in place of an O", "series": "Cl atoms in place of O in amorphous In–Ga–Zn oxide (In:Ga:Zn = 3:2:1), from site to site", "method": "Plane-wave PAW DFT in our DFT code, at the one k-point (¼, ¼, ¼) and at the film's own fixed lattice. r²SCAN found the structures, with the middle of a smooth cutoff at 330 eV in the searches and then at 540 eV. HSE06, DD-PBE0 and HISS are single points at those structures, at 510 eV. DD-PBE0 has 1/ε∞ = 0.267 of exact exchange, by the film's calculated ε∞, and HISS is a double range-separated hybrid. An even number of electrons was relaxed without spin, and then tested for a lower magnetic state in r²SCAN, but not in the hybrids. \"HSE06, relaxed\" is no single point, but has each structure converged again in HSE06. At each charge DFT relaxed starting structures about the site. Where a first round of those gave a form of the wanted sort, with an even number of electrons, a learned potential proposed more. The lowest form of that sort was taken, which needn't be the lowest in the cell. Where hops were searched, it then settled, step by step, into any lower minimum that it reaches with its charge kept, either over less than 0.2 eV or, if that minimum is no hop away, by a way no higher than its lowest hop. The film wasn't annealed about it. At +1 it's the ion Cl⁻ at the chosen O's site, or within 2.5 Å of it. At −1, r²SCAN searched for a form that traps two further electrons on metals, of which one lies within 4.2 Å of that site or of the ion. Where there is none, or the level (+1/−1) lies over the conduction edge, it's a shallow donor as far as this search shows, and any such trap is at most metastable. Its starts had the ion at or beside its site, so that form and level are for an ion that has had no time to diffuse away. Parting into a neutral vacancy and a distant ion is often lower, and is estimated apart, where both were calculated. That adds the vacancy's formation energy to that of the added ion that is its cell's lowest in r²SCAN, with no interaction or barrier. Charge 0 wasn't searched, since all three traps of one electron that we tested gave it to the band in a larger cell. A hop moves the defect by over 1.5 Å, or changes which anions are bonded to each other. It keeps its charge all the way, and in r²SCAN has a barrier back of at least 0.15 eV. Ways on which the charge leaves for a band weren't aimed at, and don't count. A move of under 2.5 Å counts only if the ion both loses a metal and gains one. Changing places with an O was hardly searched. A hop may only cross the void that it's in, and leaving that can take several times as much, so the lowest doesn't show how mobile it is. Its hops were aimed at places between the film's atoms. Most leave its own site vacant, though an O may move in. Those by way of a second vacancy, which may be far lower, weren't searched. A hop's barrier is r²SCAN's highest saddle over the start, with no zero-point energy or correction for images. Where it has several, those within 0.1 eV of that one were tested too, and some lower ones, as where its prefactor is large. Its rate adds the waiting time over any of them that lengthens the wait by a quarter or more in some method. An untested one may still be the slowest. A rate is along that one way, and counts no time in any minimum but the start. A hop's end may fall further. A single hop may be undone, so these aren't the activation energies of diffusion. Climbing-image nudged elastic bands (NEBs) ran towards the likeliest neighbouring minima. A saddle was sought at each hump, and any that converged was relaxed down both sides, until saddles, or NEBs with no hump, joined the two ends, or a few rounds had run. The lowest hops found are given, with each sort of end in turn. Rates are from harmonic transition-state theory with quantum modes and no thermal expansion, times Skodje and Truhlar's tunnelling factor for a parabolic barrier. A prefactor is one saddle's rate divided by exp(−barrier/kT), so it includes the zero-point energy, which the barrier leaves out. Every method's rate has r²SCAN's prefactor, in which any other mode within 15 cm⁻¹ of zero counts as 15. The modes are the whole cell's, at the lower cutoff. Structures and charges are r²SCAN's. A way that was still unjoined after a few rounds of NEBs was dropped, unless those put it under every joined hop, in which case more were run. In, Ga and Zn count as bonded to O, F or N within 2.65, 2.35 and 2.5 Å, and to Cl within 0.35 more. Two anions are bonded within 2.1 Å, or 2.3 with Cl. A metal's count of O leaves out an added O₂. Its bond to O is broken or made if it passes that length by 0.15 Å on both sides.", "film's_making": "The film is modelled by 8 cubic, periodic and stoichiometric cells of 174 atoms, with no surface and no hydrogen of their own. A learned potential cooled each from a melt, at 10 K/ps from 1,900 to 700 K, at no pressure. r²SCAN relaxed the cells to zero pressure, though a cube keeps a shear stress of about 1 GPa, and aged them: it put a vacancy (neutral, and +2) or a proton at each O, or a hydride beside each metal atom, relaxed, undid that and relaxed again, and kept any form that was over 0.04 eV lower with no O–O or metal–metal bond. A wider search can still find lower ones. A sputtered or ALD film isn't made so, and its structure may differ.", "known_errors": "At 14 sites of seven such defects in two compositions, r²SCAN's search was repeated with about twice the starts and paths. Two, of F and Cl in an O's place, found lower starts and hadn't ended. Of the others' 14 lowest barriers, eight stayed within 0.05 eV, and six fell, by 3 to 23%, so a lower hop is often missed. Converged again in cells four times as large, in r²SCAN at the lower cutoff, 13 barriers moved by 0.06 eV (root mean square; 4% of their mean), and one of them by about 20%. Another, which moves 26 atoms, didn't converge there. At the same structures, 94 r²SCAN barriers, none of them O₂'s, differed in VASP by 0.05 eV (root mean square; 4% of their mean), and the oxide ion's by 9%. Against the RPA at the same structures, 131 barriers of F, Cl, N₂ and the oxide ion differed by 8% in r²SCAN, 4% in HSE06, 5% in DD-PBE0 and 14% in HISS (root mean squares, over their mean of 1.3 eV). These defects' prefactors weren't tested, and nor was the harmonic approximation.", "lab_check": "We know of no measured barrier or rate that is surely this defect's, so these values are unchecked.", "cell": {"atoms": "In36 Ga24 Zn12 O102", "side_Å": 13.09, "film's_density_g/cm³": 6.15}, "site": "cell 6, site 150 (InGaZn), an O that was chosen at random, apart from its cell's others", "charges": [{"charge": "+1", "start": {"it_is": "a chloride ion", "its_anions": [{"atom": "Cl", "its_metals_(and_how_many_O_each_has)": "Zn at 2.25 Å (3 O), Ga at 2.25 Å (3 O), In at 2.62 Å (4 O)", "Bader_charge_e": -0.6}]}, "search": "18 relaxations at neighbouring places, 10 NEBs and 8 saddles, some of which may be the same", "hops": [{"hop": "Cl moves to another place", "its_move_Å": 2.13, "its_metals": {"kept": "GaZn", "lost": "In", "gained": "In"}, "from_its_site_at_the_start_and_the_end_Å": [0.4, 1.9], "an_O_ends_within_1_Å_of_where_it_was": false, "saddles_on_the_way": 2, "at_the_highest": "a rearrangement on the way", "film's_change": {"furthest_move": "Cl by 2.13 Å", "move_over_0.5_Å": "1 Cl, 9 O, 2 In and 1 Ga", "bonds_broken": "4 In–O, 1 Ga–O and 1 Zn–O", "bonds_made": "6 In–O and 2 Ga–O"}, "saddle": {"its_unstable_mode_moves_most": "In", "its_anions": [{"atom": "Cl", "its_metals_(and_how_many_O_each_has)": "Zn at 2.23 Å (3 O), Ga at 2.29 Å (4 O)", "Bader_charge_e": -0.66}], "moving_O's_metals": "Zn at 1.94 Å (4 O), Ga at 2.06 Å (6 O), In at 2.23 Å (6 O)", "atoms_within_3.5_Å_of_the_moving_O_xyz": "O 0.00 0.00 0.00; Zn 1.22 0.11 1.50; Ga 1.14 1.43 -0.96; In -1.64 0.75 -1.31; O -0.47 2.58 -0.50; In -2.03 -1.31 1.13; O 0.03 0.92 -2.62; O -2.83 0.39 0.45; O 2.42 0.10 -1.65; Zn -0.76 2.45 1.46; O 0.19 1.15 2.80; O 2.13 1.99 0.90; O 1.65 -2.70 -0.19; O -1.49 -2.84 -0.17; Zn 1.20 -0.65 -2.96; Ga 0.13 -3.08 -1.12; O -0.92 -1.67 2.80; O 2.97 -0.68 1.57", "imaginary_wavenumber_cm⁻¹": 101}, "end": {"it_is": "a chloride ion", "its_anions": [{"atom": "Cl", "its_metals_(and_how_many_O_each_has)": "Zn at 2.18 Å (3 O), Ga at 2.33 Å (4 O), In at 2.94 Å (5 O)", "Bader_charge_e": -0.65}]}, "end_over_the_start_eV": {"r²SCAN": 0.51, "HSE06": 0.74, "DD-PBE0": 0.78, "HISS": 1.15, "HSE06, relaxed": 0.74}, "barrier_eV": {"r²SCAN": 0.9, "HSE06": 1.27, "DD-PBE0": 1.33, "HISS": 1.82, "HSE06, relaxed": 1.28}, "barrier's_range_across_methods": {"eV": 0.91, "percent_of_their_mean": 69}, "zero-point_change_eV": -0.15, "rates": {"100 °C": {"prefactor_THz": 1700.0, "log10_of_the_rate_per_second": {"r²SCAN": 3.0, "HSE06": -1.9, "DD-PBE0": -2.8, "HISS": -9.3, "HSE06, relaxed": -2.1}, "range_in_decades": 12.3}, "250 °C": {"prefactor_THz": 840.0, "log10_of_the_rate_per_second": {"r²SCAN": 6.2, "HSE06": 2.7, "DD-PBE0": 2.1, "HISS": -2.6, "HSE06, relaxed": 2.6}, "range_in_decades": 8.8}, "400 °C": {"prefactor_THz": 630.0, "log10_of_the_rate_per_second": {"r²SCAN": 8.0, "HSE06": 5.3, "DD-PBE0": 4.8, "HISS": 1.2, "HSE06, relaxed": 5.2}, "range_in_decades": 6.8}}, "notes": ["Much of the cell rearranges on the way, so its barrier and prefactor may depend strongly on the cell's size."]}], "barriers_of_the_other_hops_that_were_found,_in_r²SCAN_at_the_lower_cutoff_eV": [1.6, 2.46], "notes": ["r²SCAN's search also met a minimum 0.59 eV under the start, with the defect 3.5 Å away and 12 of the atoms moved by over 0.5 Å."]}], "note_on_the_runs": "A run of rough relaxations has up to four, with the time of all and the steps of the longest.", "run_times": ["rough r²SCAN relaxations of a search, in our DFT code, 5 runs (174 atoms): 384 to 1,060 s each on 4 vCPUs (AMD EPYC, AMD EPYC 9755).", "rough r²SCAN bands, with their saddles and descents, in our DFT code, 10 runs (174 atoms): 741 to 3,543 s each on 4 vCPUs (AMD EPYC, AMD EPYC 9755, Intel Xeon).", "r²SCAN saddle search and single point, in our DFT code (174 atoms): 344 s on 8 vCPUs (AMD EPYC 9755).", "single points in HSE06, DD-PBE0, HISS, with the search for lower states, in our DFT code, 2 runs (174 atoms): 40 to 89 s each on one H100.", "HSE06 saddle search and single point, in our DFT code (174 atoms): 752 s on 16 vCPUs (AMD EPYC).", "r²SCAN relaxation and single point, in our DFT code (174 atoms): 261 s on 8 vCPUs (AMD EPYC 9755).", "HSE06 relaxation and single point, in our DFT code (174 atoms): 25 s on one H100.", "the whole cell's rough r²SCAN force constants, by finite differences, in our DFT code, 2 runs (174 atoms): 204 to 206 s each on one H100."]}